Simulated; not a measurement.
{"property": "segregation of a dopant, solute or vacancy to a planar fault", "host": "Nb", "host_structure": "bcc", "fault": "coherent twin boundary on (1 1 2)", "guest": "Sn on a site of Nb", "series": ["Guests on sites of Nb at the coherent twin boundary on (1 1 2) in bcc Nb"], "definition": "A segregation energy is that of the cell with the guest at a site, less that with it at the reference, 8.8 Å from the fault's middle. A negative one means that the fault binds the guest. The crystal is mirrored across the boundary. As the clean fault relaxed, its two sides moved 0.5 Å sideways from the ideal structure's.", "method": "r²SCAN, with plane waves and PAW, in a fixed periodic cell of 156 sites, in which the faults lie 18 Å apart and the guest 9.3 Å from its images. The learned potential PET-MAD, which knows no charge, relaxed 15 starts, with the guest or its neighbours pushed off each site. r²SCAN relaxed every atom, from each ideal site, keeping each start's symmetry, with each grain's centre held sideways. The plane waves faded out smoothly about a cutoff of 330 eV, with Gaussian smearing of 0.2 eV, and energies are taken to zero width. It was relaxed on 4×4×1 k-points, and its energy is on 7×6×2 (generalised). The DFT code's search for lower electronic states ran on each final structure, on the coarser mesh, and included magnetic ones. PBEsol and RPBE repeated the main sites as single points on r²SCAN's structures, at 300 and 300 eV. The structures were scaled by 0.991 for PBEsol and 1.008 for RPBE, which brings the pure host to that functional's own volume. There is no spin–orbit coupling, and no vibration or temperature. Neighbours are listed out to 3.49 Å, or to 1.22 times the nearest one's distance if that is more.", "known_errors": "These segregation energies haven't been checked against measurements. Wider or longer cells, or denser k-meshes, moved the energies of ten substitutional solutes in nonmagnetic elemental metals by 0.005 eV (5%) on average, and at most by 0.02. Larger cells weren't tried in compounds. A search with three times the starts and no symmetry changed one of 13 cases drawn at random, none of them an interstitial, by over 0.01 eV. That was Ni in TiN, by 0.06, which can leave its site in several directions. A metal's expansion is an estimate, corrected by the finer mesh's stress and a guessed stiffness, and can differ by 0.05 Å from its relaxed structure's.", "doubts": ["Some of these results are doubtful; see the notes after them."], "segregation_energy_on_the_site_nearest_the_fault's_middle_eV": {"r2SCAN": -0.034, "PBEsol": -0.055, "RPBE": -0.054}, "agreement": "The methods agree on the sign. They span 0.021, or 44% of their mean size.", "sites": [{"height_ang": -0.68, "segregation_energy_eV": {"r2SCAN": -0.034, "PBEsol": -0.055, "RPBE": -0.054}, "r2SCAN": {"without_the_guest": {"neighbours_ang": "1 Nb at 2.805, 2 Nb at 2.842, 2 Nb at 2.861, 1 Nb at 2.908, 4 Nb at 3.060, 1 Nb at 3.242, 2 Nb at 3.380", "bader_charge_e": 0.01}, "neighbours_ang": "3 Nb at 2.899, 1 Nb at 2.915, 1 Nb at 2.929, 1 Nb at 2.960, 2 Nb at 3.054, 2 Nb at 3.093, 1 Nb at 3.199, 2 Nb at 3.334", "move_off_the_site_ang": 0.07, "bader_charge_e": -0.91, "segregation_on_the_coarser_mesh_eV": -0.012}}, {"height_ang": -2.06, "segregation_energy_eV": {"r2SCAN": 0.145, "PBEsol": 0.13, "RPBE": 0.106}, "r2SCAN": {"without_the_guest": {"neighbours_ang": "1 Nb at 2.805, 1 Nb at 2.829, 4 Nb at 2.844, 2 Nb at 2.861, 1 Nb at 3.287, 2 Nb at 3.299, 2 Nb at 3.380", "bader_charge_e": -0.03}, "neighbours_ang": "3 Nb at 2.893, 1 Nb at 2.912, 2 Nb at 2.924, 2 Nb at 2.939, 1 Nb at 3.164, 2 Nb at 3.255, 2 Nb at 3.383", "move_off_the_site_ang": 0.12, "bader_charge_e": -0.94, "segregation_on_the_coarser_mesh_eV": 0.143}}, {"height_ang": -3.38, "segregation_energy_eV": {"r2SCAN": 0.127}, "r2SCAN": {"without_the_guest": {"neighbours_ang": "2 Nb at 2.846, 1 Nb at 2.851, 2 Nb at 2.861, 2 Nb at 2.866, 1 Nb at 2.908, 1 Nb at 3.242, 2 Nb at 3.289, 2 Nb at 3.299, 1 Nb at 3.320", "bader_charge_e": 0.02}, "neighbours_ang": "3 Nb at 2.921, 3 Nb at 2.941, 1 Nb at 2.949, 1 Nb at 2.982, 1 Nb at 3.225, 2 Nb at 3.243, 2 Nb at 3.289, 1 Nb at 3.307", "move_off_the_site_ang": 0.03, "bader_charge_e": -0.9, "segregation_on_the_coarser_mesh_eV": 0.136}}, {"height_ang": -7.44, "segregation_energy_eV": {"r2SCAN": -0.043}, "r2SCAN": {"without_the_guest": {"neighbours_ang": "5 Nb at 2.859, 3 Nb at 2.866, 1 Nb at 3.295, 4 Nb at 3.304, 1 Nb at 3.319", "bader_charge_e": 0.0}, "neighbours_ang": "6 Nb at 2.939, 2 Nb at 2.942, 2 Nb at 3.276, 1 Nb at 3.282, 2 Nb at 3.287, 1 Nb at 3.302", "move_off_the_site_ang": 0.0, "bader_charge_e": -0.92, "segregation_on_the_coarser_mesh_eV": -0.062}}, {"height_ang": -8.78, "role": "the reference", "stands_at_eV": 0.0, "r2SCAN": {"without_the_guest": {"neighbours_ang": "8 Nb at 2.861, 6 Nb at 3.305", "bader_charge_e": 0.0}, "neighbours_ang": "8 Nb at 2.939, 6 Nb at 3.283", "move_off_the_site_ang": 0.0, "bader_charge_e": -0.92}}], "relaxation_volume_at_the_reference_from_the_cell's_pressure_r2SCAN_ang3": 2.8, "clean_fault_r2SCAN": {"energy_mJ_per_m2": 239, "expansion_along_the_normal_ang": 0.03, "volume_for_each_site_ang3": 18.06}, "perfect_crystal_r2SCAN": {"space_group": "Im-3m (229)", "unstrained_cell_to_which_the_indices_refer": {"a_ang": 3.304, "b_ang": 3.304, "c_ang": 3.304, "alpha": 90.0, "beta": 90.0, "gamma": 90.0}, "bulk_modulus_at_fixed_shape_and_sites_GPa": 174}, "structures_r2SCAN": {"about": "The atoms are those nearest the guest, in Å from it, with z along the fault's normal.", "cell_ang": [[0.0, -9.344, 0.0], [8.583, 4.672, 0.0], [0.0, 0.0, 35.13]], "at_a_height_of_-0.68_ang": ["Sn 0.000 0.000 0.000", "Nb -0.542 0.000 2.844", "Nb 0.909 -2.387 -1.373", "Nb 0.909 2.387 -1.373", "Nb -2.914 0.000 0.053", "Nb -1.067 0.000 -2.728", "Nb 2.958 0.000 0.093", "Nb -1.397 2.307 1.432", "Nb -1.397 -2.307 1.432", "Nb 1.504 -2.304 1.412", "Nb 1.504 2.304 1.412", "Nb 1.826 0.000 -2.626", "Nb -1.971 2.337 -1.329", "Nb -1.971 -2.337 -1.329", "Nb 2.368 0.000 2.854", "Nb -3.417 0.000 2.823", "Nb 3.753 -2.339 -1.312", "Nb 3.753 2.339 -1.312", "Nb -0.068 -2.345 -4.018", "Nb -0.068 2.345 -4.018", "Nb 0.067 4.672 0.051", "Nb -3.887 0.000 -2.667", "Nb 0.399 -2.321 4.133", "Nb 0.399 2.321 4.133", "Nb -4.240 2.332 1.434", "Nb -4.240 -2.332 1.434"], "at_the_reference": ["Sn 0.000 0.000 0.000", "Nb 0.976 -2.397 -1.389", "Nb -0.976 2.397 1.389", "Nb 0.976 2.397 -1.389", "Nb -0.976 -2.397 1.389", "Nb 0.974 0.000 2.774", "Nb -0.974 0.000 -2.774", "Nb 2.942 0.000 -0.003", "Nb -2.942 0.000 0.003", "Nb 1.899 -2.319 1.340", "Nb 1.894 0.000 -2.681", "Nb -1.899 2.319 -1.340", "Nb 1.899 2.319 1.340", "Nb -1.894 0.000 2.681", "Nb -1.899 -2.319 -1.340", "Nb 0.000 4.672 0.000", "Nb 3.816 0.000 2.708", "Nb -3.816 0.000 -2.708", "Nb -3.831 2.340 1.346", "Nb 3.831 -2.340 -1.346", "Nb -3.831 -2.340 1.346", "Nb 3.831 2.340 -1.346", "Nb 0.008 -2.339 4.069", "Nb -0.008 -2.339 -4.069", "Nb 0.008 2.339 4.069", "Nb -0.008 2.339 -4.069"]}, "notes_on_the_results": {"doubts": ["The two farthest sites differ by 0.043 eV, or 30% of the largest energy near the fault, so the reference is that uncertain."]}, "run_times": ["r²SCAN relaxation of the perfect crystal, in the DFT code (1 atoms): 10 s on 8 vCPUs (AMD EPYC).", "a search of a boundary's structures on the learned potential PET-MAD (26 atoms): 52 s on 16 vCPUs (AMD EPYC).", "r²SCAN relaxation of a fault, with single points of it and of the perfect crystal, in the DFT code (26 atoms): 2,596 s on 16 vCPUs (Intel Xeon).", "a search of a guest's sites and forms on the learned potential PET-MAD (156 atoms): 41 s on 16 vCPUs (AMD EPYC).", "r²SCAN runs of the wide cell without a guest, in the DFT code, 2 runs (156 atoms): 119 to 1,792 s each on 16 vCPUs (AMD EPYC, AMD EPYC 9755).", "r²SCAN relaxation and single point of a guest at one site, in the DFT code, 5 runs (156 atoms): 1,369 to 3,059 s each on 32 vCPUs (AMD EPYC 9755, Intel Xeon).", "PBEsol search for the perfect crystal's volume, in the DFT code (1 atoms): 4 s on 8 vCPUs (AMD EPYC).", "PBEsol single points on r²SCAN's structures, in the DFT code, 3 runs (156 atoms): 875 to 1,036 s each on 16 vCPUs (AMD EPYC 9755, Intel Xeon 6975P-C).", "RPBE search for the perfect crystal's volume, in the DFT code (1 atoms): 4 s on 8 vCPUs (AMD EPYC).", "RPBE single points on r²SCAN's structures, in the DFT code, 3 runs (156 atoms): 1,020 to 1,447 s each on 16 vCPUs (AMD EPYC 9755, Intel Xeon Platinum 8488C)."]}